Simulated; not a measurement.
{"reaction": "HF + Si(OCH3)(OSiH3)3 → CH3OH + SiF(OSiH3)3", "site": "Si(OCH3)(OSiH3)3 stands for a methoxy group. The surface is silica.", "what": "Exchange. It breaks H–F and Si–O, and makes H–O and Si–F.", "about": "In area-selective deposition, unwanted growth often starts at a few sites or flaws of the surface that should stay bare. This is one first reaction at such a site, of a precursor, a fragment of one, an inhibitor, a co-reactant or a by-product. The second reactant is a small molecule that stands for one site of a surface, and its other groups only cap the bonds that would go on into the solid. It's free in the gas, so it lacks the solid's stiffness, crowding and neighbouring sites, and a cap that bends round and binds can set a value or a trend. Each molecule is taken as a monomer, though some dimerise, as many of Al's do. The entropies and rates are those of two free molecules, so they don't give a chance of sticking to a surface. The reaction was listed by rule, so the same pair may react faster in another way, and its molecules may never have been made. A complex may be held by a cap, and needn't be the lowest. Formulas show which atoms were joined at the start, and no multiple bonds.", "method": {"program": "PySCF 2.15.1, in Gaussian basis sets with density fitting. Elements beyond Kr have scalar-relativistic core potentials, and lighter ones no relativity.", "search": "The learned potential OrbMol-v2 searched each molecule's shapes, conformers and spins. It sought the path from random guesses with the bonds half made, and by drawing the free molecules together, and followed each saddle down on both sides. Isomers of one complex are taken to interconvert freely.", "structures": "The lowest few forms of each molecule and the lowest path's saddles were relaxed in ωB97X-D3(BJ), in def2-TZVP with def2-SVP on C and H. So were that path's intermediates, and the reactants' complex and the deepest one where the potential binds them by over 34 kJ/mol, in one whole spin. That functional also gave the harmonic vibrations (by finite differences), the dipoles, the Mayer bond orders and the Hirshfeld charges, whose free atoms are spherical, spin-restricted Hartree–Fock ones.", "energies": "Single points on those structures in def2-TZVPD, with no counterpoise correction. ωB97M-V is the main method, and each molecule has the spin that is lowest in it. Open shells are unrestricted, and so is a singlet saddle, pair's complex or molecule with a partly filled d shell, where ωB97X-D3(BJ) finds that lower. Those states were tested for stability only in that functional, from which the others start. The d⁰ molecules of Cr, Ru and Os were tested too, unless a doubt says otherwise, but are taken as open shells only where all four functionals prefer that by 8 kJ/mol or more, since exact exchange favours it. Other singlet molecules are restricted and untested. r²SCAN has no exact exchange, and usually puts barriers too low. Spin–orbit coupling is left out, but for the levels of free O, OH and halogen atoms, which are from separate first-order PBE0 runs in our DFT code.", "CCSD(T)": "On restricted Hartree–Fock orbitals with a frozen core, in def2-TZVPP, plus MP2's change on going to def2-QZVPP. It isn't extrapolated to a complete basis. Transition metals' outer s and p shells, and the d shells of Ga to Br and In to I, are correlated in these valence bases with no counterpoise correction, which overbinds their saddles and complexes (by up to 26 kJ/mol, or 39%, in a few tests in MP2).", "thermal_terms": "Ideal gases at 1 bar, of rigid rotors with unscaled harmonic vibrations, each in one conformer. The entropy of modes under about 100 cm⁻¹ is damped by Grimme's formula. All the methods share these terms.", "rates": "Transition-state theory from the free reactants over each saddle, with Eckart's tunnelling. That is in series with their meeting, as hard spheres 5 Å across, and with the products' parting, by detailed balance with such a meeting (or for a single product, with its falling apart at kT/h). They're forward rates, in the limit of high pressure, with any complex in a steady state. An error of 10 kJ/mol changes one eightfold at 300 °C. The shared entropies' error can be tenfold too, and isn't in the spread."}, "known_errors": ["Against measurements on small molecules, ωB97M-V missed three of our five marks. Its reaction enthalpies are off by 7 kJ/mol on average (8%) in 27 cases with no transition metal, which passed, and by 20 (24%) in 14 with one, which missed. Its 16 rates of abstraction are off threefold on average, which passed. Its 12 other rates are off twentyfold, and their changes between like cases by 106%, which missed. The worst are its only two of transition metals: Ti(NMe2)4 with NH3 is ten million times too slow, for no known reason, and Fe(CO)4 with H2, which changes spin, 20,000 times too fast. Its 20 activation energies are off by 7 kJ/mol (42%), which missed. In that order CCSD(T), which lacks that Ti case, is off by 6%, 16%, elevenfold, eightfold and 21%. Four more cases have no calculated rate. Nearly all the rates are of silanes and germanes, and none is of Mo, W, Ru, Rh or Ir, nor of an exchange between centres, a silylation, an addition to an oxo or a transfer of O.", "In 47 random cases with a rate, most of them small, a separate search from other random starts gave one over ten times higher in 1 (2%), by 300,000 times, and over ten times lower in 2.", "DFT refines only the potential's lowest saddle for a stage, unless that fails. ", "No site's model was checked against a measurement on a surface. So a small difference between two sites may be chance."], "molecules": {"HF": {"spin": "singlet", "reacting_bonds": ["H–F 0.93 Å, order 0.97"], "dipole_D": 1.9, "symmetry_number": 1}, "Si(OCH3)(OSiH3)3": {"spin": "singlet", "reacting_bonds": ["Si–O 1.62 Å, order 1.24"], "charges_e": ["Si +0.60"], "dipole_D": 1.13, "symmetry_number": 1}, "CH3OH": {"spin": "singlet", "reacting_bonds": ["H–O 0.96 Å, order 0.98"], "dipole_D": 1.78, "symmetry_number": 1}, "SiF(OSiH3)3": {"spin": "singlet", "reacting_bonds": ["Si–F 1.58 Å, order 1.22"], "charges_e": ["Si +0.63"], "dipole_D": 2.32, "symmetry_number": 3}}, "reaction_enthalpy_at_298_K_kJ_mol": {"ωB97M-V": -33.2, "PW6B95-D3(BJ)": -36.5, "PBE0-D3(BJ)": -33.2, "r²SCAN-D4": -35.9, "CCSD(T)": -32.5, "range": "4.0 kJ/mol, 12% of their mean size", "signs": "agree"}, "of_which_zero_point_kJ_mol": 6.3, "reaction_entropy_at_298_K_J_mol_K": 7.1, "ωB97M-V_reaction_free_energy_at_1_bar_kJ_mol": {"100 °C": -36.5, "200 °C": -38.1, "300 °C": -39.6, "400 °C": -41.2}, "paths": [{"whole_spin": "singlet", "tries": 224, "path": "The lowest found. A lower one may exist.", "stages": [{"saddle_between": "the reactants' complex and the products' complex, by descents on the potential, whose saddle is like this one", "imaginary_mode_cm-1": "380i", "enthalpy_over_the_free_reactants_at_298_K_kJ_mol": {"ωB97M-V": 44.2, "PW6B95-D3(BJ)": 45.2, "PBE0-D3(BJ)": 48.1, "r²SCAN-D4": 38.2, "range": "9.9 kJ/mol, 23% of their mean size", "signs": "agree"}, "of_which_zero_point_kJ_mol": 9.9, "entropy_at_298_K_J_mol_K": -184.0, "parting": ["H–F 1.35 Å, order 0.26", "Si–O 1.78 Å, order 0.81"], "forming": ["H–O 1.06 Å, order 0.67", "Si–F 2.09 Å, order 0.44"], "charge_on_the_first_reactants_atoms_e": -0.06, "structure_Å": "F 0.00 0.00 0.00; H -1.10 -0.07 -0.78; C -2.49 0.98 -2.08; H -2.66 1.78 -1.34; H -3.32 0.26 -2.06; H -2.38 1.41 -3.08; O -1.27 0.28 -1.77; Si 0.31 1.09 -1.76; O 0.13 1.75 -3.25; Si 1.16 1.86 -4.52; H 1.39 0.52 -5.13; H 2.47 2.43 -4.09; H 0.54 2.75 -5.53; O 1.61 0.15 -1.95; Si 2.40 -0.95 -1.00; H 2.77 -0.37 0.31; H 3.63 -1.30 -1.74; H 1.58 -2.18 -0.84; O 0.34 2.39 -0.80; Si 0.34 2.61 0.84; H 1.44 1.87 1.50; H 0.53 4.06 1.05; H -0.98 2.22 1.42"}], "lowest_complexes_found": [{"what": "the products' complex", "enthalpy_over_the_free_reactants_at_298_K_kJ_mol": {"ωB97M-V": -66.0, "PW6B95-D3(BJ)": -67.6, "PBE0-D3(BJ)": -60.3, "r²SCAN-D4": -67.7, "range": "7.4 kJ/mol, 11% of their mean size", "signs": "agree"}, "entropy_at_298_K_J_mol_K": -150.1, "parting": ["H–F 2.27 Å, order 0.00", "Si–O 3.01 Å, order 0.03"], "forming": ["H–O 0.96 Å, order 0.96", "Si–F 1.60 Å, order 1.11"], "charge_on_the_first_reactants_atoms_e": -0.01}, {"what": "the reactants' complex", "enthalpy_over_the_free_reactants_at_298_K_kJ_mol": {"ωB97M-V": -34.1, "PW6B95-D3(BJ)": -33.1, "PBE0-D3(BJ)": -35.2, "r²SCAN-D4": -36.8, "range": "3.7 kJ/mol, 11% of their mean size", "signs": "agree"}, "entropy_at_298_K_J_mol_K": -128.6, "parting": ["H–F 0.95 Å, order 0.91", "Si–O 1.64 Å, order 1.12"], "forming": ["H–O 1.63 Å, order 0.09", "Si–F 3.55 Å, order 0.03"], "charge_on_the_first_reactants_atoms_e": -0.1}]}], "rates": {"°C": [100, 200, 300, 400], "log10_rate_constant_cm3_per_molecule_and_s": {"ωB97M-V": [-22.0, -20.4, -19.3, -18.5], "PW6B95-D3(BJ)": [-22.2, -20.5, -19.4, -18.6], "PBE0-D3(BJ)": [-22.6, -20.8, -19.7, -18.8], "r²SCAN-D4": [-21.2, -19.7, -18.8, -18.0], "range": [1.4, 1.1, 0.9, 0.8]}, "ωB97M-V_log10_chance_per_collision": [-12.7, -11.2, -10.1, -9.4], "ωB97M-V_limited_at_300_°C_by": "a saddle", "ωB97M-V_tunnelling_factor_at_the_highest_saddle": [1.1, 1.1, 1.0, 1.0]}, "run_times": ["search over shapes, conformers and spins, with the learned potential OrbMol-v2, 4 runs (2 to 21 atoms): 12 to 102 s each on 4 vCPUs (AMD EPYC, Intel Xeon).", "ωB97X-D3(BJ) relaxations and vibrations, and single points in four functionals, in PySCF, 2 runs (2 to 6 atoms): 10 to 31 s each on 4 vCPUs (AMD EPYC).", "ωB97X-D3(BJ) relaxations and vibrations, and single points in four functionals, in PySCF, 2 runs (17 to 21 atoms): 857 to 1,387 s each on 16 vCPUs (AMD EPYC).", "search for a reaction's path, with the learned potential OrbMol-v2, 2 runs (23 atoms): 854 to 1,137 s each on 16 vCPUs (AMD EPYC).", "ωB97X-D3(BJ) saddle search and vibrations, and single points in four functionals, in PySCF (23 atoms): 2,435 s on 16 vCPUs (AMD EPYC).", "ωB97X-D3(BJ) relaxation of a complex, its vibrations, and single points in four functionals, in PySCF, 2 runs (23 atoms): 2,254 to 2,573 s each on 16 vCPUs (AMD EPYC).", "CCSD(T) in a triple-zeta basis, and MP2 in that and a quadruple-zeta one, in PySCF, 2 runs (2 to 6 atoms): 4 to 21 s each on 4 vCPUs (AMD EPYC).", "CCSD(T) in a triple-zeta basis, and MP2 in that and a quadruple-zeta one, in PySCF, 2 runs (17 to 21 atoms): 2,596 to 4,379 s each on 32 vCPUs (AMD EPYC)."]}